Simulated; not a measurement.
{"formula": "GeTa2O6", "space_group": "Cc", "property": "infrared spectrum", "method": {"name": "r²SCAN, from the harmonic vibrations at Γ and the Born charges", "program": "dft", "known_error": "In our tests of r²SCAN on 200 measured infrared and Raman lines of 41 crystals, half of the frequencies were within 1.6% and nine in ten within 7%, soft ones worst, but no intensity was compared with a measurement."}, "notes": ["By symmetry, the optical modes are 25A′ + 26A″, seen in both Raman and infrared spectra.", "Only a few kinds of bond are examined in naming a mode's motion, so it may also stretch others.", "The lines are at their harmonic, transverse frequencies. Stability away from Γ wasn't calculated. Intensities are areas, averaged over directions and for a mole of the formula as it's written. A relative one has the largest as 100. Brackets give the direction of the field that is absorbed. Only the main shares of the kinetic energy are given.", "The values leave out spin–orbit coupling.", "The remaining notes are on the crystal's structure and ground state.", "The gap in r²SCAN is typically 20 to 30% too narrow, by our tests."], "values": {"infrared_active_lines": 51, "strongest_line_cm-1": 500, "its_intensity_km_per_mol": 2155, "total_intensity_km_per_mol": 14981, "highest_polar_longitudinal_frequency_cm-1": 944, "lines": [{"frequency_cm-1": 77, "symmetry": "A′ (⊥ b)", "relative_intensity": 0, "raman_active": true, "kinetic_energy": "Ta 48%, Ge 46%"}, {"frequency_cm-1": 85, "symmetry": "A′ (⊥ b)", "relative_intensity": 0, "raman_active": true, "kinetic_energy": "Ta 57%, Ge 35%"}, {"frequency_cm-1": 92, "symmetry": "A″ (∥ b)", "relative_intensity": 0, "raman_active": true, "kinetic_energy": "Ta 88%"}, {"frequency_cm-1": 112, "symmetry": "A″ (∥ b)", "relative_intensity": 0, "raman_active": true, "kinetic_energy": "Ta 70%, Ge 25%"}, {"frequency_cm-1": 117, "symmetry": "A″ (∥ b)", "relative_intensity": 0, "raman_active": true, "kinetic_energy": "Ta 68%, Ge 26%"}, {"frequency_cm-1": 125, "symmetry": "A″ (∥ b)", "relative_intensity": 5, "raman_active": true, "kinetic_energy": "Ge 68%, Ta 20%"}, {"frequency_cm-1": 128, "symmetry": "A′ (⊥ b)", "relative_intensity": 2, "raman_active": true, "kinetic_energy": "O 47%, Ge 29%, Ta 24%"}, {"frequency_cm-1": 153, "symmetry": "A′ (⊥ b)", "relative_intensity": 30, "raman_active": true, "kinetic_energy": "Ta 45%, O 32%, Ge 23%"}, {"frequency_cm-1": 168, "symmetry": "A″ (∥ b)", "relative_intensity": 0, "raman_active": true, "kinetic_energy": "Ge 46%, Ta 30%, O 24%"}, {"frequency_cm-1": 169, "symmetry": "A′ (⊥ b)", "relative_intensity": 15, "raman_active": true, "kinetic_energy": "O 69%, Ta 19%"}, {"frequency_cm-1": 176, "symmetry": "A′ (⊥ b)", "relative_intensity": 18, "raman_active": true, "kinetic_energy": "O 69%, Ta 31%"}, {"frequency_cm-1": 187, "symmetry": "A″ (∥ b)", "relative_intensity": 16, "raman_active": true, "kinetic_energy": "Ge 46%, O 31%, Ta 23%"}, {"frequency_cm-1": 189, "symmetry": "A′ (⊥ b)", "relative_intensity": 4, "raman_active": true, "kinetic_energy": "Ta 52%, O 27%, Ge 21%"}, {"frequency_cm-1": 201, "symmetry": "A′ (⊥ b)", "relative_intensity": 12, "raman_active": true, "kinetic_energy": "Ta 49%, O 30%, Ge 21%"}, {"frequency_cm-1": 211, "symmetry": "A″ (∥ b)", "relative_intensity": 31, "raman_active": true, "kinetic_energy": "O 46%, Ta 35%, Ge 18%"}, {"frequency_cm-1": 226, "symmetry": "A′ (⊥ b)", "relative_intensity": 15, "raman_active": true, "kinetic_energy": "O 87%"}, {"frequency_cm-1": 230, "symmetry": "A″ (∥ b)", "relative_intensity": 0, "raman_active": true, "kinetic_energy": "Ta 66%, O 29%"}, {"frequency_cm-1": 242, "symmetry": "A″ (∥ b)", "relative_intensity": 23, "raman_active": true, "kinetic_energy": "O 71%, Ta 28%"}, {"frequency_cm-1": 246, "symmetry": "A″ (∥ b)", "relative_intensity": 16, "raman_active": true, "kinetic_energy": "O 64%, Ta 26%"}, {"frequency_cm-1": 253, "symmetry": "A″ (∥ b)", "relative_intensity": 14, "raman_active": true, "kinetic_energy": "O 82%, Ta 15%"}, {"frequency_cm-1": 256, "symmetry": "A′ (⊥ b)", "relative_intensity": 23, "raman_active": true, "kinetic_energy": "O 85%"}, {"frequency_cm-1": 264, "symmetry": "A′ (⊥ b)", "relative_intensity": 2, "raman_active": true, "kinetic_energy": "Ta 41%, O 38%, Ge 21%"}, {"frequency_cm-1": 266, "symmetry": "A′ (⊥ b)", "relative_intensity": 41, "raman_active": true, "kinetic_energy": "O 78%"}, {"frequency_cm-1": 300, "symmetry": "A′ (⊥ b)", "relative_intensity": 0, "raman_active": true, "kinetic_energy": "O 94%"}, {"frequency_cm-1": 305, "symmetry": "A″ (∥ b)", "relative_intensity": 0, "raman_active": true, "kinetic_energy": "O 82%"}, {"frequency_cm-1": 327, "symmetry": "A′ (⊥ b)", "relative_intensity": 13, "raman_active": true, "kinetic_energy": "O 79%", "motion": "stretches Ge–O"}, {"frequency_cm-1": 337, "symmetry": "A′ (⊥ b)", "relative_intensity": 30, "raman_active": true, "kinetic_energy": "O 81%"}, {"frequency_cm-1": 338, "symmetry": "A″ (∥ b)", "relative_intensity": 0, "raman_active": true, "kinetic_energy": "O 90%"}, {"frequency_cm-1": 348, "symmetry": "A″ (∥ b)", "relative_intensity": 1, "raman_active": true, "kinetic_energy": "O 85%"}, {"frequency_cm-1": 368, "symmetry": "A′ (⊥ b)", "relative_intensity": 22, "raman_active": true, "kinetic_energy": "O 69%, Ta 16%, Ge 15%"}, {"frequency_cm-1": 387, "symmetry": "A″ (∥ b)", "relative_intensity": 0, "raman_active": true, "kinetic_energy": "O 85%"}, {"frequency_cm-1": 398, "symmetry": "A′ (⊥ b)", "relative_intensity": 0, "raman_active": true, "kinetic_energy": "O 87%"}, {"frequency_cm-1": 421, "symmetry": "A″ (∥ b)", "relative_intensity": 1, "raman_active": true, "kinetic_energy": "O 94%"}, {"frequency_cm-1": 434, "symmetry": "A″ (∥ b)", "relative_intensity": 0, "raman_active": true, "kinetic_energy": "O 98%"}, {"frequency_cm-1": 448, "symmetry": "A′ (⊥ b)", "relative_intensity": 5, "raman_active": true, "kinetic_energy": "O 98%", "motion": "stretches Ta–O"}, {"frequency_cm-1": 450, "symmetry": "A″ (∥ b)", "relative_intensity": 8, "raman_active": true, "kinetic_energy": "O 97%", "motion": "stretches Ta–O"}, {"frequency_cm-1": 461, "symmetry": "A″ (∥ b)", "relative_intensity": 0, "raman_active": true, "kinetic_energy": "O 94%", "motion": "stretches Ge–O and Ta–O"}, {"frequency_cm-1": 465, "symmetry": "A′ (⊥ b)", "relative_intensity": 16, "raman_active": true, "kinetic_energy": "O 99%", "motion": "stretches Ta–O"}, {"frequency_cm-1": 465, "symmetry": "A″ (∥ b)", "relative_intensity": 41, "raman_active": true, "kinetic_energy": "O 98%", "motion": "stretches Ta–O"}, {"frequency_cm-1": 484, "symmetry": "A″ (∥ b)", "relative_intensity": 23, "raman_active": true, "kinetic_energy": "O 97%", "motion": "stretches Ta–O"}, {"frequency_cm-1": 500, "symmetry": "A′ (⊥ b)", "relative_intensity": 100, "raman_active": true, "kinetic_energy": "O 96%", "motion": "stretches Ta–O"}, {"frequency_cm-1": 568, "symmetry": "A″ (∥ b)", "relative_intensity": 1, "raman_active": true, "kinetic_energy": "O 97%", "motion": "stretches Ta–O"}, {"frequency_cm-1": 577, "symmetry": "A′ (⊥ b)", "relative_intensity": 4, "raman_active": true, "kinetic_energy": "O 99%", "motion": "stretches Ta–O"}, {"frequency_cm-1": 578, "symmetry": "A″ (∥ b)", "relative_intensity": 6, "raman_active": true, "kinetic_energy": "O 98%", "motion": "stretches Ta–O"}, {"frequency_cm-1": 668, "symmetry": "A′ (⊥ b)", "relative_intensity": 43, "raman_active": true, "kinetic_energy": "O 98%", "motion": "stretches Ta–O"}, {"frequency_cm-1": 697, "symmetry": "A′ (⊥ b)", "relative_intensity": 39, "raman_active": true, "kinetic_energy": "O 96%", "motion": "stretches Ta–O"}, {"frequency_cm-1": 712, "symmetry": "A″ (∥ b)", "relative_intensity": 37, "raman_active": true, "kinetic_energy": "O 95%", "motion": "stretches Ta–O"}, {"frequency_cm-1": 714, "symmetry": "A′ (⊥ b)", "relative_intensity": 4, "raman_active": true, "kinetic_energy": "O 97%", "motion": "stretches Ta–O"}, {"frequency_cm-1": 854, "symmetry": "A′ (⊥ b)", "relative_intensity": 15, "raman_active": true, "kinetic_energy": "O 95%", "motion": "stretches Ta–O and Ge–O"}, {"frequency_cm-1": 907, "symmetry": "A″ (∥ b)", "relative_intensity": 12, "raman_active": true, "kinetic_energy": "O 99%", "motion": "stretches Ta–O"}, {"frequency_cm-1": 936, "symmetry": "A″ (∥ b)", "relative_intensity": 0, "raman_active": true, "kinetic_energy": "O 99%", "motion": "stretches Ta–O"}]}, "structure": {"cell": {"a": 16.9, "b": 4.856, "c": 5.547, "beta": 90.03}, "sites": [["Ge", "4a", 0, 0.1912, 0], ["Ta", "4a", 0.1637, 0.2474, 0.3718], ["Ta", "4a", 0.3268, 0.2544, 0.0341], ["O", "4a", 0.0618, 0.0775, 0.2991], ["O", "4a", 0.1348, 0.4578, 0.6354], ["O", "4a", 0.2103, 0.0627, 0.0495], ["O", "4a", 0.2738, 0.436, 0.3448], ["O", "4a", 0.3502, 0.044, 0.7607], ["O", "4a", 0.4235, 0.4244, 0.0804]], "relaxed_in": "r²SCAN", "starting_structure": "a guess, made by putting other elements into another crystal's structure, and relaxing or resizing it with learned potentials"}, "ground_state": {"method": "r²SCAN", "program": "dft", "energy_above_hull_meV_per_atom": 18, "magnetic_order": "none"}, "notes_on_the_results": {"notes": ["The Born charges, as means over directions and each element's atoms, are 3.02 for Ge, 7.17 for Ta and −2.89 for O. A line's dipole needn't follow from the mean Born charges, since their principal values run from 2.42 to 3.72 for Ge and from −6.10 to −0.93 for O."]}, "run_times": {"this_property": ["r²SCAN DFPT Γ-point phonons, permittivity and Born charges with their ground state (18 atoms, 72 k-points, further k-points of its own for the field's response): 71 s on 16 vCPUs (AMD EPYC)."]}}